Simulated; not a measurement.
{"series": "Adsorption of GaMe3 on α-Al₂O₃(1-102)", "what_changes": "how the surface is ended", "about": "These values are gathered from the members' own records, and the series may have further members that aren't given here. A pair of members is compared in the methods that have both. The methods disagree on it if two put it in opposite orders, each by more than any stated margin, and it's otherwise too close to tell if one is within that margin. Signs are counted likewise. A percentage is null where the mean size is within the margin. Agreement between methods doesn't show that they're right.", "quantities": [{"quantity": "adsorption energy, in eV", "methods_and_checks": ["Plane-wave PAW DFT, with one adsorbate in a periodic slab's cell. A learned potential proposed the poses, r²SCAN+rVV10 relaxed the best, and the other functionals took its lowest structure, which they relaxed again on metals and left as it was elsewhere, so another form may be lower in them. Each value is for the lowest structure found in which the adsorbate stays whole, counted from the clean slab and the free adsorbate, and is negative for binding. A member that reacted in every start, or in effect in its lowest structure, is missing. Reactions weren't searched for and no barrier was calculated, so a member with no remark on a lower product may be only metastable too. Members can also differ in their cell, as each one's coverage shows, and unlike surfaces in their slab's thickness and in how fully they're ended."], "members": [{"member": "bare α-Al₂O₃(1-102)", "note": "0.8 per nm²; Ga bonded to the surface's O at 1.95 Å; its class is unchecked against measurements", "r²SCAN+rVV10": -1.85, "rev-vdW-DF2": -1.49, "RPBE-D3": -1.42, "HSE06-D3": -1.95, "ωB97M-V": -1.85}, {"member": "fluorinated α-Al₂O₃(1-102), with 8.2 terminal F and 8.2 bridging F per nm²", "note": "0.8 per nm²; Ga partly bonded to the surface's F at 2.41 Å; counted from a metastable form of the clean slab; its class is unchecked against measurements; its own record has a doubt. ", "r²SCAN+rVV10": -0.48, "rev-vdW-DF2": -0.37, "RPBE-D3": -0.36, "HSE06-D3": -0.51, "ωB97M-V": -0.48}, {"member": "hydroxylated α-Al₂O₃(1-102), with 4.1 terminal OH and 4.1 bridging OH per nm²", "note": "0.8 per nm²; Ga bonded to the surface's O at 2.06 Å; counted from a metastable form of the clean slab; its class is unchecked against measurements", "r²SCAN+rVV10": -1.32, "rev-vdW-DF2": -1.0, "RPBE-D3": -1.04, "HSE06-D3": -1.38, "ωB97M-V": -1.32}], "agreement": {"margin": 0.05, "all methods": {"on_each_member's_sign": {"agree": 3, "disagree": 0}, "on_each_pair's_order": {"agree": 3, "disagree": 0}}, "rev-vdW-DF2 against r²SCAN+rVV10": {"on_each_member's_sign": {"agree": 3, "disagree": 0}, "on_each_pair's_order": {"agree": 3, "disagree": 0}, "mean_difference": 0.263, "mean_absolute_difference_as_percent_of_the_mean_size": 21.6, "mean_absolute_difference_in_changes_between_members_as_percent_of_their_mean_size": 18.2}, "RPBE-D3 against r²SCAN+rVV10": {"on_each_member's_sign": {"agree": 3, "disagree": 0}, "on_each_pair's_order": {"agree": 3, "disagree": 0}, "mean_difference": 0.277, "mean_absolute_difference_as_percent_of_the_mean_size": 22.7, "mean_absolute_difference_in_changes_between_members_as_percent_of_their_mean_size": 22.6}, "HSE06-D3 against r²SCAN+rVV10": {"on_each_member's_sign": {"agree": 3, "disagree": 0}, "on_each_pair's_order": {"agree": 3, "disagree": 0}, "mean_difference": -0.0633, "mean_absolute_difference_as_percent_of_the_mean_size": 5.2, "mean_absolute_difference_in_changes_between_members_as_percent_of_their_mean_size": 5.1}, "ωB97M-V against r²SCAN+rVV10": {"on_each_member's_sign": {"agree": 3, "disagree": 0}, "on_each_pair's_order": {"agree": 3, "disagree": 0}, "mean_difference": 0.0, "mean_absolute_difference_as_percent_of_the_mean_size": 0.0, "mean_absolute_difference_in_changes_between_members_as_percent_of_their_mean_size": 0.0}}}]}